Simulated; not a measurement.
{"solid": "Ti5P3", "about": "A crystal that was tested as a rival to conductors in their atomic layer deposition. It may be unstable, or no solid at these temperatures. It was relaxed from a database's structure, with no shaking. No other forms were searched, so this needn't be the lowest or the usual one.", "method": "Plane-wave PAW DFT, with no Hubbard U or spin–orbit coupling. rev-vdW-DF2 made the structures, and the other functionals are single points on those. Each energy had a search for lower electronic states, and is extrapolated to no smearing. optB88-vdW is close kin to rev-vdW-DF2, so their agreement shows little, and RPBE has no dispersion, which leaves layered and molecular crystals strained or unbound. Every functional's thermal terms come from rev-vdW-DF2's harmonic phonons (by phonopy), at a fixed volume, with no electronic, magnetic or configurational entropy. Melting, sublimation and other changes of phase are ignored.", "lab_check": "This sort of solid hasn't been checked against measurements here.", "formation_in_eV_an_atom": {"from": "solid Ti and black phosphorus", "static_energy": {"rev-vdW-DF2": -1.171, "r²SCAN+rVV10": -1.254, "optB88-vdW": -1.142, "RPBE": -1.114}, "agreement_on_that": "The methods agree on the sign, and range over 0.14 eV an atom, or 12% of their mean.", "enthalpy_at_298_K": {"rev-vdW-DF2": -1.168, "r²SCAN+rVV10": -1.252, "optB88-vdW": -1.139, "RPBE": -1.111}, "free_energy_at_200_°C": {"rev-vdW-DF2": -1.146, "r²SCAN+rVV10": -1.229, "optB88-vdW": -1.117, "RPBE": -1.089}, "free_energy_at_300_°C": {"rev-vdW-DF2": -1.141, "r²SCAN+rVV10": -1.224, "optB88-vdW": -1.112, "RPBE": -1.084}, "free_energy_at_400_°C": {"rev-vdW-DF2": -1.136, "r²SCAN+rVV10": -1.219, "optB88-vdW": -1.107, "RPBE": -1.079}}, "in_rev-vdW-DF2": {"space_group": "Pnma (62)", "volume_in_Å³_an_atom": 14.58, "shortest_distances_in_Å": {"P–Ti": 2.38, "Ti–Ti": 2.732}, "structure": {"cell": {"a_Å": 9.724, "b_Å": 7.41, "c_Å": 6.476, "alpha": 90.0, "beta": 90.0, "gamma": 90.0}, "fractional_positions": "Ti 0.2754 0.7500 0.3409; Ti 0.5714 0.4538 0.3060; Ti 0.7077 0.7500 0.6462; Ti 0.7246 0.2500 0.6591; Ti 0.2077 0.7500 0.8538; Ti 0.0714 0.4538 0.1940; Ti 0.9995 0.7500 0.4709; Ti 0.0005 0.2500 0.5291; Ti 0.4286 0.5462 0.6940; Ti 0.7923 0.2500 0.1462; Ti 0.5005 0.2500 0.9709; Ti 0.0714 0.0462 0.1940; Ti 0.2246 0.2500 0.8409; Ti 0.7754 0.7500 0.1591; Ti 0.9286 0.5462 0.8060; Ti 0.9286 0.9538 0.8060; Ti 0.2923 0.2500 0.3538; Ti 0.4286 0.9538 0.6940; Ti 0.5714 0.0462 0.3060; Ti 0.4995 0.7500 0.0291; P 0.9856 0.2500 0.9210; P 0.8261 0.4906 0.4286; P 0.5144 0.7500 0.4210; P 0.6739 0.9906 0.9286; P 0.4856 0.2500 0.5790; P 0.1739 0.9906 0.5714; P 0.0144 0.7500 0.0790; P 0.3261 0.0094 0.0714; P 0.3261 0.4906 0.0714; P 0.8261 0.0094 0.4286; P 0.1739 0.5094 0.5714; P 0.6739 0.5094 0.9286"}, "phonons": {"atoms_in_the_supercell": 64, "highest_in_cm⁻¹_with_no_LO–TO_splitting": 451, "zero_point_energy_in_eV_an_atom": 0.048, "entropy_at_298_K_in_J/K_a_mole_of_formula_units": 186.8}}, "run_times": ["rev-vdW-DF2 relaxation of a crystal (32 atoms): 24 s on 16 vCPUs (AMD EPYC).", "rev-vdW-DF2 single point, with a search for lower electronic states (32 atoms): 51 s on 16 vCPUs (AMD EPYC).", "r²SCAN+rVV10 single point, with a search for lower electronic states (32 atoms): 87 s on 16 vCPUs (AMD EPYC).", "optB88-vdW single point, with a search for lower electronic states (32 atoms): 58 s on 16 vCPUs (AMD EPYC).", "RPBE single point, with a search for lower electronic states (32 atoms): 47 s on 16 vCPUs (AMD EPYC).", "rev-vdW-DF2 forces for phonopy's finite displacements, in the DFT code (64 atoms): 606 s on 16 vCPUs (AMD EPYC)."]}